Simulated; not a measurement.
{"series": "Adsorption of the methylaluminium chlorides on hydroxylated β-Ga₂O₃(010), with 5.8 terminal OH and 5.8 bridging OH per nm²", "what_changes": "the number of Cl", "about": "These values are gathered from the members' own records, and the series may have further members that aren't given here. A pair of members is compared in the methods that have both. The methods disagree on it if two put it in opposite orders, each by more than any stated margin, and it's otherwise too close to tell if one is within that margin. Signs are counted likewise. A percentage is null where the mean size is within the margin. Agreement between methods doesn't show that they're right.", "quantities": [{"quantity": "adsorption energy, in eV", "methods_and_checks": ["Plane-wave PAW DFT, with one adsorbate in a periodic slab's cell. A learned potential proposed the poses, r²SCAN+rVV10 relaxed the best, and the other functionals took its lowest structure, which they relaxed again on metals and left as it was elsewhere, so another form may be lower in them. Each value is for the lowest structure found in which the adsorbate stays whole, counted from the clean slab and the free adsorbate, and is negative for binding. A member that reacted in every start, or in effect in its lowest structure, is missing. Reactions weren't searched for and no barrier was calculated, so a member with no remark on a lower product may be only metastable too. Members can also differ in their cell, as each one's coverage shows, and unlike surfaces in their slab's thickness and in how fully they're ended."], "members": [{"member": "AlMe3", "note": "0.7 per nm²; Al bonded to the surface's O at 1.91 Å; counted from a metastable form of the clean slab; counted from the monomer, though its vapour can be largely dimers; the search also met a lower product of a reaction, at -2.62 eV in r²SCAN+rVV10; its class is unchecked against measurements", "r²SCAN+rVV10": -1.57, "rev-vdW-DF2": -1.31, "RPBE-D3": -1.29, "HSE06-D3": -1.54, "ωB97M-V": -1.53}, {"member": "AlMe2Cl", "note": "0.7 per nm²; Al bonded to the surface's O at 1.84 Å, hydrogen-bonded; counted from a metastable form of the clean slab; counted from the monomer, though its vapour can be largely dimers; its class is unchecked against measurements", "r²SCAN+rVV10": -2.04, "rev-vdW-DF2": -1.76, "RPBE-D3": -1.7, "HSE06-D3": -2.04, "ωB97M-V": -2.02}, {"member": "AlCl3", "note": "0.7 per nm²; Al bonded to the surface's O at 1.88 Å, hydrogen-bonded; counted from a metastable form of the clean slab; counted from the monomer, though its vapour can be largely dimers; the search also met a lower product of a reaction, at -3.16 eV in r²SCAN+rVV10; its class is unchecked against measurements", "r²SCAN+rVV10": -2.66, "rev-vdW-DF2": -2.28, "RPBE-D3": -1.93, "HSE06-D3": -2.63, "ωB97M-V": -2.6}], "agreement": {"margin": 0.05, "all methods": {"on_each_member's_sign": {"agree": 3, "disagree": 0}, "on_each_pair's_order": {"agree": 3, "disagree": 0}}, "rev-vdW-DF2 against r²SCAN+rVV10": {"on_each_member's_sign": {"agree": 3, "disagree": 0}, "on_each_pair's_order": {"agree": 3, "disagree": 0}, "mean_difference": 0.307, "mean_absolute_difference_as_percent_of_the_mean_size": 14.7, "mean_absolute_difference_in_changes_between_members_as_percent_of_their_mean_size": 11.0}, "RPBE-D3 against r²SCAN+rVV10": {"on_each_member's_sign": {"agree": 3, "disagree": 0}, "on_each_pair's_order": {"agree": 3, "disagree": 0}, "mean_difference": 0.45, "mean_absolute_difference_as_percent_of_the_mean_size": 21.5, "mean_absolute_difference_in_changes_between_members_as_percent_of_their_mean_size": 41.3}, "HSE06-D3 against r²SCAN+rVV10": {"on_each_member's_sign": {"agree": 3, "disagree": 0}, "on_each_pair's_order": {"agree": 3, "disagree": 0}, "mean_difference": 0.02, "mean_absolute_difference_as_percent_of_the_mean_size": 1.0, "mean_absolute_difference_in_changes_between_members_as_percent_of_their_mean_size": 2.8}, "ωB97M-V against r²SCAN+rVV10": {"on_each_member's_sign": {"agree": 3, "disagree": 0}, "on_each_pair's_order": {"agree": 3, "disagree": 0}, "mean_difference": 0.04, "mean_absolute_difference_as_percent_of_the_mean_size": 1.9, "mean_absolute_difference_in_changes_between_members_as_percent_of_their_mean_size": 3.7}}}]}